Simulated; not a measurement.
{"series": "Adsorption of the hydrides of C, N, O and F on bare monoclinic HfO₂(-111), beyond DFT", "what_changes": "the element", "about": "These values are gathered from the members' own records, and the series may have further members that aren't given here. A pair of members is compared in the methods that have both. The methods disagree on it if two put it in opposite orders, each by more than any stated margin, and it's otherwise too close to tell if one is within that margin. Signs are counted likewise. A percentage is null where the mean size is within the margin. Agreement between methods doesn't show that they're right.", "quantities": [{"quantity": "adsorption energy, in eV", "methods_and_checks": ["Plane-wave PAW DFT, with one adsorbate in a periodic slab's cell. A learned potential proposed the poses, r²SCAN+rVV10 relaxed the best, and the other functionals took its lowest structure, which they relaxed again on metals and left as it was elsewhere, so another form may be lower in them. Each value is for the lowest structure found in which the adsorbate stays whole, counted from the clean slab and the free adsorbate, and is negative for binding. A member that reacted in every start, or in effect in its lowest structure, is missing. Reactions weren't searched for and no barrier was calculated, so a member with no remark on a lower product may be only metastable too. Members can also differ in their cell, as each one's coverage shows, and unlike surfaces in their slab's thickness and in how fully they're ended. The methods beyond DFT are single points on r²SCAN+rVV10's structures. The RPA takes the whole slab and PBEsol's orbitals, and rSE adds renormalised single excitations. A CCSD(T)-corrected value is RPA+rSE's on the slab, or failing that r²SCAN+rVV10's, plus CCSD(T)'s difference from it on a capped cluster."], "members": [{"member": "CH4", "note": "0.8 per nm²; H partly bonded to the surface's Hf at 2.59 Å; in RPA+rSE its class is unchecked against measurements", "RPA+rSE": -0.29, "RPA": -0.2, "r²SCAN+rVV10": -0.31, "rev-vdW-DF2": -0.22, "RPBE-D3": -0.22, "HSE06-D3": -0.31, "ωB97M-V": -0.31}, {"member": "NH3", "note": "0.8 per nm²; N bonded to the surface's Hf at 2.35 Å, hydrogen-bonded; in RPA+rSE its class is unchecked against measurements", "RPA+rSE": -1.43, "RPA": -1.33, "r²SCAN+rVV10": -1.43, "rev-vdW-DF2": -1.29, "RPBE-D3": -1.21, "HSE06-D3": -1.39, "ωB97M-V": -1.44}, {"member": "H2O", "note": "0.8 per nm²; O bonded to the surface's Hf at 2.22 Å, hydrogen-bonded; the search also met a lower product of a reaction, at -1.67 eV in r²SCAN+rVV10; in RPA+rSE its class is unchecked against measurements", "RPA+rSE": -1.38, "RPA": -1.23, "r²SCAN+rVV10": -1.45, "rev-vdW-DF2": -1.27, "RPBE-D3": -1.08, "HSE06-D3": -1.35, "ωB97M-V": -1.4}, {"member": "HF", "note": "0.8 per nm²; F bonded to the surface's Hf at 2.44 Å, hydrogen-bonded; the search also met a lower product of a reaction, at -2.23 eV in r²SCAN+rVV10; in r²SCAN+rVV10 its class is unchecked against measurements; in RPA+rSE its class is unchecked against measurements; a value beyond DFT has a doubt", "RPA+rSE": -0.33, "RPA": -0.17, "r²SCAN+rVV10": -0.4, "rev-vdW-DF2": -0.26, "RPBE-D3": -0.13, "HSE06-D3": -0.28, "ωB97M-V": -0.29}], "agreement": {"margin": 0.05, "all methods": {"on_each_member's_sign": {"agree": 4, "disagree": 0}, "on_each_pair's_order": {"agree": 4, "disagree": 1, "too_close_to_tell": 1}}, "RPA against RPA+rSE": {"on_each_member's_sign": {"agree": 4, "disagree": 0}, "on_each_pair's_order": {"agree": 4, "disagree": 0, "too_close_to_tell": 2}, "mean_difference": 0.125, "mean_absolute_difference_as_percent_of_the_mean_size": 14.6, "mean_absolute_difference_in_changes_between_members_as_percent_of_their_mean_size": 5.8}, "r²SCAN+rVV10 against RPA+rSE": {"on_each_member's_sign": {"agree": 4, "disagree": 0}, "on_each_pair's_order": {"agree": 4, "disagree": 0, "too_close_to_tell": 2}, "mean_difference": -0.04, "mean_absolute_difference_as_percent_of_the_mean_size": 4.7, "mean_absolute_difference_in_changes_between_members_as_percent_of_their_mean_size": 5.8}, "rev-vdW-DF2 against RPA+rSE": {"on_each_member's_sign": {"agree": 4, "disagree": 0}, "on_each_pair's_order": {"agree": 4, "disagree": 0, "too_close_to_tell": 2}, "mean_difference": 0.0975, "mean_absolute_difference_as_percent_of_the_mean_size": 11.4, "mean_absolute_difference_in_changes_between_members_as_percent_of_their_mean_size": 5.6}, "RPBE-D3 against RPA+rSE": {"on_each_member's_sign": {"agree": 4, "disagree": 0}, "on_each_pair's_order": {"agree": 4, "disagree": 0, "too_close_to_tell": 2}, "mean_difference": 0.197, "mean_absolute_difference_as_percent_of_the_mean_size": 23.0, "mean_absolute_difference_in_changes_between_members_as_percent_of_their_mean_size": 15.9}, "HSE06-D3 against RPA+rSE": {"on_each_member's_sign": {"agree": 4, "disagree": 0}, "on_each_pair's_order": {"agree": 4, "disagree": 0, "too_close_to_tell": 2}, "mean_difference": 0.025, "mean_absolute_difference_as_percent_of_the_mean_size": 4.1, "mean_absolute_difference_in_changes_between_members_as_percent_of_their_mean_size": 4.9}, "ωB97M-V against RPA+rSE": {"on_each_member's_sign": {"agree": 4, "disagree": 0}, "on_each_pair's_order": {"agree": 4, "disagree": 0, "too_close_to_tell": 2}, "mean_difference": -0.0025, "mean_absolute_difference_as_percent_of_the_mean_size": 2.6, "mean_absolute_difference_in_changes_between_members_as_percent_of_their_mean_size": 4.3}}}]}